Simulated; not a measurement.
{"series": "Single impacts of Xe at 25 eV on Mo(110), with half a layer of O in threefold hollows (2×1), along the normal", "what_changes": "the aim", "about": "These values are gathered from the members' own records, and the series may have further members that aren't given here. A pair of members is compared in the methods that have both. The methods disagree on it if two put it in opposite orders, each by more than any stated margin, and it's otherwise too close to tell if one is within that margin. Signs are counted likewise. A percentage is null where the mean size is within the margin. Agreement between methods doesn't show that they're right.", "quantities": [{"quantity": "the share of its energy that the projectile takes away, in %", "methods_and_checks": ["Each value is from one trajectory of a neutral atom into a slab at rest, by Born–Oppenheimer dynamics in VASP in the functional that is named. It hasn't been checked against measurements. The periodic cells are small, which can change what leaves and the damage. Such cells were tested against much larger ones with Ar, on a learned potential. Where either cell lost an atom off its top, both lost as many in about 70%. The counts of broken bonds differed by 28% of their mean. Bonds are judged by distance."], "members": [{"member": "a point 0.1 Å from the highest Mo atom", "note": "In r²SCAN: The Xe is reflected, and keeps 1.41 eV (5.6% of its energy). Nothing else leaves within 678 fs. Once relaxed, atoms of the slab that have moved by over 1 Å: 1 O (it began 1.1 Å above the host's top). The furthest move is 2.53 Å. Bonds between its remaining atoms that are broken: 2 Mo–O. New ones: 2 Mo–O (2.05 to 2.06 Å).", "r²SCAN": 5.6}, {"member": "point 1 of an evenly scattered sequence", "note": "In r²SCAN: The Xe is reflected, and keeps 1.87 eV (7.5% of its energy). Nothing else leaves within 619 fs. Once relaxed, atoms of the slab that have moved by over 1 Å: 1 O (it began 1.1 Å above the host's top). The furthest move is 1.95 Å. Bonds between its remaining atoms that are broken: 1 Mo–O. New ones: 1 Mo–O (2.01 Å).", "r²SCAN": 7.5, "PBEsol": 7.7, "RPBE": 10.5}]}, {"quantity": "the projectile's greatest depth beneath the host's highest atom, in Å", "methods_and_checks": ["Each value is from one trajectory of a neutral atom into a slab at rest, by Born–Oppenheimer dynamics in VASP in the functional that is named. It hasn't been checked against measurements."], "members": [{"member": "a point 0.1 Å from the highest Mo atom", "r²SCAN": -1.49}, {"member": "point 1 of an evenly scattered sequence", "r²SCAN": -1.0, "PBEsol": -0.97, "RPBE": -1.0}]}, {"quantity": "the greatest kinetic energy of any of the slab's atoms, in eV", "methods_and_checks": ["Each value is from one trajectory of a neutral atom into a slab at rest, by Born–Oppenheimer dynamics in VASP in the functional that is named. It hasn't been checked against measurements."], "members": [{"member": "a point 0.1 Å from the highest Mo atom", "r²SCAN": 12.78}, {"member": "point 1 of an evenly scattered sequence", "r²SCAN": 9.67, "PBEsol": 10.01, "RPBE": 9.48}]}, {"quantity": "the potential energy at the step with the greatest force on the projectile, in eV", "methods_and_checks": ["Single points in VASP on structures from one r²SCAN trajectory for each member, counted from the slab at rest and the projectile far away. All the methods share those structures, and what an impact leaves is partly chance, so their agreement doesn't make a jump between members a trend. No such energy has been checked against a measurement."], "members": [{"member": "a point 0.1 Å from the highest Mo atom", "r²SCAN": 13.0, "r²SCAN+rVV10": 12.65, "PBEsol": 11.88, "RPBE": 13.66}, {"member": "point 1 of an evenly scattered sequence", "r²SCAN": 11.19, "r²SCAN+rVV10": 10.82, "PBEsol": 10.08, "RPBE": 11.82}], "agreement": {"margin": 0.2, "all methods": {"on_each_member's_sign": {"agree": 2, "disagree": 0}, "on_each_pair's_order": {"agree": 1, "disagree": 0}}, "r²SCAN+rVV10 against r²SCAN": {"on_each_member's_sign": {"agree": 2, "disagree": 0}, "on_each_pair's_order": {"agree": 1, "disagree": 0}, "mean_difference": -0.36, "mean_absolute_difference_as_percent_of_the_mean_size": 3.0, "mean_absolute_difference_in_changes_between_members_as_percent_of_their_mean_size": 1.1}, "PBEsol against r²SCAN": {"on_each_member's_sign": {"agree": 2, "disagree": 0}, "on_each_pair's_order": {"agree": 1, "disagree": 0}, "mean_difference": -1.11, "mean_absolute_difference_as_percent_of_the_mean_size": 9.2, "mean_absolute_difference_in_changes_between_members_as_percent_of_their_mean_size": 0.6}, "RPBE against r²SCAN": {"on_each_member's_sign": {"agree": 2, "disagree": 0}, "on_each_pair's_order": {"agree": 1, "disagree": 0}, "mean_difference": 0.645, "mean_absolute_difference_as_percent_of_the_mean_size": 5.3, "mean_absolute_difference_in_changes_between_members_as_percent_of_their_mean_size": 1.7}}}, {"quantity": "the lasting energy of the relaxed slab and of all that left it, in eV", "methods_and_checks": ["Single points in VASP on structures from one r²SCAN trajectory for each member, counted from the slab at rest and the projectile far away. All the methods share those structures, and what an impact leaves is partly chance, so their agreement doesn't make a jump between members a trend. No such energy has been checked against a measurement. The periodic cells are small, which can change what leaves and the damage. Such cells were tested against much larger ones with Ar, on a learned potential. Where either cell lost an atom off its top, both lost as many in about 70%. The counts of broken bonds differed by 28% of their mean. Bonds are judged by distance."], "members": [{"member": "a point 0.1 Å from the highest Mo atom", "note": "One k-point couples the damage to its periodic images, so each method's value includes +0.17 eV, by which a shifted 2×2 mesh changes r²SCAN's on the same structures.", "r²SCAN": 0.43, "r²SCAN+rVV10": 0.43, "PBEsol": 0.34, "RPBE": 0.36}, {"member": "point 1 of an evenly scattered sequence", "note": "One k-point couples the damage to its periodic images, so each method's value includes +0.11 eV, by which a shifted 2×2 mesh changes r²SCAN's on the same structures.", "r²SCAN": 0.58, "r²SCAN+rVV10": 0.59, "PBEsol": 0.51, "RPBE": 0.52}], "agreement": {"margin": 0.3, "all methods": {"on_each_member's_sign": {"agree": 2, "disagree": 0}, "on_each_pair's_order": {"agree": 0, "disagree": 0, "too_close_to_tell": 1}}, "r²SCAN+rVV10 against r²SCAN": {"on_each_member's_sign": {"agree": 2, "disagree": 0}, "on_each_pair's_order": {"agree": 0, "disagree": 0, "too_close_to_tell": 1}, "mean_difference": 0.005, "mean_absolute_difference_as_percent_of_the_mean_size": 1.0, "mean_absolute_difference_in_changes_between_members_as_percent_of_their_mean_size": null}, "PBEsol against r²SCAN": {"on_each_member's_sign": {"agree": 2, "disagree": 0}, "on_each_pair's_order": {"agree": 0, "disagree": 0, "too_close_to_tell": 1}, "mean_difference": -0.08, "mean_absolute_difference_as_percent_of_the_mean_size": 15.8, "mean_absolute_difference_in_changes_between_members_as_percent_of_their_mean_size": null}, "RPBE against r²SCAN": {"on_each_member's_sign": {"agree": 2, "disagree": 0}, "on_each_pair's_order": {"agree": 0, "disagree": 0, "too_close_to_tell": 1}, "mean_difference": -0.065, "mean_absolute_difference_as_percent_of_the_mean_size": 12.9, "mean_absolute_difference_in_changes_between_members_as_percent_of_their_mean_size": null}}}]}